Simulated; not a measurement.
{"formula": "Ba8AgAs5", "space_group": "I-4", "property": "Bader charges", "method": {"name": "r²SCAN+rVV10, with Bader's analysis of the density", "program": "our DFT code", "known_error": "In our tests on over 100 crystals, our DFT code's and VASP's mean charges of an element differed by 0.01 e in the median, and by about 0.3 e at most, in perchlorates, where our DFT code's match a calculation with all the electrons."}, "notes": ["A Bader charge is not an oxidation state: in a salt it's usually smaller, and in an alloy it also counts how the atoms share the space.", "Our own script averages the atoms' charges, and gives any maximum of the density on a bond between two like atoms of a non-metal or metalloid to those atoms.", "The remaining notes are on the crystal's structure and ground state.", "The gap in r²SCAN+rVV10 is typically 20 to 30% too narrow, by our tests."], "values": {"mean_charges_e": {"Ba": 1.25, "Ag": -0.85, "As": -1.84}, "mean_basin_volumes_Å3": {"Ba": 29.4, "Ag": 40.8, "As": 43.5}}, "structure": {"cell": {"a": 9.985, "c": 9.905}, "sites": [["Ba", "8g", 0.0687, 0.1876, 0.3142], ["Ba", "8g", 0.0787, 0.3341, 0.9436], ["Ag", "2a", 0, 0, 0], ["As", "2c", 0, 0.5, 0.25], ["As", "8g", 0.1314, 0.254, 0.6269]], "relaxed_in": "r²SCAN+rVV10", "starting_structure": "a guess, made by putting other elements into another crystal's structure, and relaxing or resizing it with learned potentials"}, "ground_state": {"method": "r²SCAN+rVV10", "program": "our DFT code", "energy_above_hull_meV_per_atom": 0, "magnetic_order": "none"}, "run_times": {"this_property": ["Our DFT code, r²SCAN+rVV10 single point with Bader charges (14 atoms, 96 k-points): 18 s on 16 vCPUs (AMD EPYC)."]}}